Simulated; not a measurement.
{"property": "ideal biaxial strength", "host": "WC", "host_structure": "WC-type", "load": "biaxial tension in (1 1 -2 0)", "series": ["Ideal strengths of WC-type WC", "The ideal strength of WC-type crystals in biaxial tension in (1 1 -2 0)"], "definition": "The crystal is stretched equally along x and y, in (1 1 -2 0), as in a strained film. It is free along the normal, and its atoms relax. The stress is the mean of xx and yy. The x axis is along [0 0 0 1]. The ideal strength is the first peak of the true stress against the engineering strain, along a path that keeps the cell's periodicity and the symmetry that the load leaves. It is an upper bound for a crystal with no defects, and real ones usually fail far below it.", "method": "r²SCAN, PBEsol and RPBE each relaxed the crystal and followed its own path, in VASP 6.6.1 (a patched build), in a cell of 2 atoms with 9,261 k-points and Methfessel–Paxton smearing of 0.2 eV. All values are from plane waves to 600 eV and the PAW datasets W_sv_GW and C_GW_new. Stresses were corrected for the basis's Pulay stress. An optimiser of ours relaxed whatever the load's symmetry leaves free, until what was left should change the stress by about 1% or 0.02 GPa, though a point, even the peak, can be some 6% high where the crystal is about to give way. The highest point was then nudged, within that symmetry, and relaxed again more tightly. A fall of under 2% or 0.12 GPa isn't counted as a peak. The peak is the highest calculated point, so its strain can be off by half a step, and its stress can be about 2% low. The runs had no spin, and at the highest stress a start from parallel moments found no lower state. r²SCAN's path was tested near its highest stress, and further back if it was unstable there. The test took the phonons by finite displacements (Phonopy), at the 16 wavevectors of a supercell of 32 atoms with 216 k-points, and long waves in every direction from the elastic constants under that stress. It misses instabilities at other wavevectors, and any that has healed by that strain. Wavevectors are in the conventional cell's reciprocal vectors. There is no spin–orbit coupling, zero-point motion or temperature.", "known_errors": "Values of this sort haven't been checked against measurements. In a sample of cases, a finer k-mesh with less smearing moved most peaks by under 1%, but several metals' by up to 7%. Where a curve pauses, the mesh can also decide whether that pause counts as the first peak, and so change the value severalfold. Single points in a second code, our DFT code, on the same structures gave most peak stresses within 2%, and all over 1 GPa within 6%. A metal's first slope is less certain than its peak. ", "peak_stress_GPa": {"r2SCAN": 69.0, "PBEsol": 69.8, "RPBE": 62.3}, "agreement": "The methods span 7.5 GPa, or 11% of their mean size.", "strain_at_the_peak_percent": {"r2SCAN": 14.0, "PBEsol": 14.0, "RPBE": 14.0}, "how_the_path_ends": {"r2SCAN, PBEsol and RPBE": "The stress passes through a smooth peak."}, "earlier_instability": "In r²SCAN the path becomes unstable at very roughly 10.2% strain and 62.8 GPa, which is 91% of its highest stress, by a long elastic wave that runs along about (0, -1, 0) in x, y and z and moves the atoms along (-1, 0, 0). The tests place it only between 62.3 and 66.9 GPa. Beyond that the crystal would leave this path. It may fail there, or turn into a less symmetric form that carries more, which wasn't followed.", "peak_stress_over_modulus_under_this_load_r2SCAN": 0.075, "unstrained_crystal": {"space_group": "P-6m2 (187)", "conventional_cell_to_which_the_indices_refer": {"r2SCAN": {"a_ang": 2.912, "c_ang": 2.836, "gamma": 120.0}, "PBEsol": {"a_ang": 2.899, "c_ang": 2.828, "gamma": 120.0}, "RPBE": {"a_ang": 2.933, "c_ang": 2.857, "gamma": 120.0}}, "modulus_under_this_load_from_the_elastic_constants_r2SCAN_GPa": 925, "the_same_from_a_parabola_through_the_path's_first_three_points_r2SCAN_GPa": 926, "structure_r2SCAN": {"cell_ang": [[0.0, 2.522, 1.456], [0.0, -2.522, 1.456], [2.836, 0.0, 0.0]], "atoms_ang": ["W 0.000 0.000 0.000", "C 1.418 -0.841 1.456"]}}, "path_r2SCAN": {"columns": ["strain_percent", "stress_GPa", "energy_meV_per_atom", "volume_change_percent", "strain_along_z_percent", "the_W–C_bond_that_stretches_most_ang"], "rows": ["0.0 | 0.0 | 0.0 | 0.0 | 0.0 | 2.199", "0.8 | 7.26 | 3.8 | 1.2 | -0.4 | 2.214", "2.0 | 17.6 | 23.4 | 3.0 | -1.0 | 2.238", "4.0 | 32.7 | 90.3 | 6.2 | -1.8 | 2.283", "6.0 | 45.2 | 194.6 | 9.5 | -2.5 | 2.331", "8.0 | 55.1 | 330.5 | 13.0 | -3.1 | 2.386", "10.0 | 62.3 | 491.5 | 16.6 | -3.6 | 2.449", "12.0 | 66.9 | 671.1 | 20.2 | -4.2 | 2.523", "14.0 | 69.0 | 862.3 | 23.9 | -4.7 | 2.607", "16.0 | 68.2 | 1057.3 | 27.5 | -5.2 | 2.712", "18.0 | 50.9 | 1233.4 | 30.8 | -6.1 | 3.0"]}, "tests_of_stability_r2SCAN": {"columns": ["strain_percent", "lowest_phonon", "stiffness_of_the_softest_long_wave_GPa"], "rows": ["8.0 | 3.67 THz at q = (0.5, -0.5, 0) | 134.2", "10.0 | 3.09 THz at q = (0.5, -0.5, 0) | 50.1", "12.0 | 2.50 THz at q = (0.5, -0.5, 0) | -405.4"]}, "path_PBEsol_strain_percent_and_stress_GPa": "0.0 0.04; 0.8 7.22; 2.0 17.5; 4.0 32.6; 6.0 45.2; 8.0 55.3; 10.0 62.8; 12.0 67.7; 14.0 69.8; 16.0 69.2; 18.0 53.8", "path_RPBE_strain_percent_and_stress_GPa": "0.0 0.0; 0.8 6.67; 2.0 16.1; 4.0 30.0; 6.0 41.4; 8.0 50.4; 10.0 56.9; 12.0 60.9; 14.0 62.3; 14.5 62.2; 15.0 61.8; 16.0 59.8", "at_the_highest_stress_r2SCAN": {"space_group": "Amm2 (38)", "stresses_xx_yy_zz_yz_xz_xy_GPa_tension_positive": [80.0, 58.0, -0.11, 0.0, 0.0, 0.0], "bonds_in_the_cell_with_their_lengths_unstrained_and_here_ang": ["2 W–C: 2.20 to 2.61", "4 W–C: 2.20 to 2.29"], "structure": {"cell_ang": [[0.0, 2.875, 1.388], [0.0, -2.875, 1.388], [3.233, 0.0, 0.0]], "atoms_ang": ["W 0.000 -0.065 0.000", "C 1.616 -0.894 1.388"]}}, "run_times": ["r²SCAN relaxation of the crystal, in VASP (2 atoms): 256 s on 16 vCPUs (AMD EPYC).", "r²SCAN relaxations along the path, in VASP, 2 runs (2 atoms): 199 to 1,662 s each on 16 vCPUs (AMD EPYC).", "r²SCAN single point at the peak, and a trial of moments, in VASP (2 atoms): 384 s on 16 vCPUs (AMD EPYC).", "r²SCAN phonons and stiffness of the unstrained crystal, in VASP (32 atoms): 1,684 s on 32 vCPUs (Intel Xeon).", "r²SCAN phonons and stiffness of the strained crystal, in VASP, 3 runs (32 atoms): 3,801 to 5,413 s each on 32 vCPUs (AMD EPYC, Intel Xeon).", "PBEsol relaxation of the crystal, in VASP (2 atoms): 64 s on 16 vCPUs (AMD EPYC).", "PBEsol relaxations along the path, in VASP (2 atoms): 952 s on 16 vCPUs (AMD EPYC).", "RPBE relaxation of the crystal, in VASP (2 atoms): 47 s on 16 vCPUs (AMD EPYC).", "RPBE relaxations along the path, in VASP (2 atoms): 681 s on 16 vCPUs (AMD EPYC)."]}